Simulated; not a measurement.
{"material": "Pm-3m LaMg(110) on R3m BaTiO₃(11-20)", "family": "metals on semiconductors and insulators", "design": {"substrate": "BaTiO3 R3m", "film": "LaMg", "fit": 1}, "method": "One abrupt interface between two stoichiometric slabs in vacuum, at 0 K, with the film strained to the substrate. Indices are on the axes of each space group's standard setting. Each crystal was relaxed beforehand in r²SCAN+rVV10 in VASP. The learned potential PET-MAD ranked its faces and endings, and with D3 chose the arrangement, and but for magnetic metals and some other magnets set the film's thinning and inner displacements and each slab's far face, which DFT holds as they are. r²SCAN+rVV10 in our DFT code (PAW, 480 eV, dipole correction) relaxed up to 6 Å on each side of the interface, and the same atoms of each slab alone, for up to three pairs of endings. The values are those of the pair with the highest work of separation less the cost of its two cuts, which is the potential's less what the bare slabs gain in DFT. Band edges are those of the unstrained bulk crystals in HSE06, plus any spin–orbit shift from r²SCAN in VASP, lined up by the atoms' potentials in each slab's middle, and followed to the interface along any field there.", "check_against_measurements": {"summary": "The barriers were compared with published measurements on 249 pairs, whatever face was measured and with a pair's two barriers related by its measured gap, and were 0.45 eV off for electrons and 0.53 for holes (root mean square), with the largest misses on wide gaps. Their differences between two substrates under one metal beat predicting none, though for electrons only narrowly without the gaps of over 5 eV, but those between two metals on one substrate didn't: they were 0.44 eV off against 0.38, though 70% of those measured at 0.2 eV or more had the right sign. The works were compared with those of 62 pairs, mostly from liquid drops on ceramics or glass and then raised by 28% (the median by which the solid metals' calculated surface energies exceed their liquids' measured surface tensions), and were 0.76 J/m² too high on average, most of all on nitrides, SiC and diamond, and their differences were worse than predicting none (1.04 against 0.54 J/m²). The dipole is unchecked. Where two metals' barriers were calculated to differ by 0.65 eV or more, the measured difference was typically a third of that, so a ranking of metals is the calculation's, and may not hold in real contacts. The 25 electron barriers that were calculated at 0.6 eV or less, with 1.5 eV or more for holes, were 0.5 eV too low on average. About a fifth of the library was added after this comparison: most of its magnets, ordered alloys and semimetals, every crystal of over 24 atoms, and those with Pr, Nd or a noble gas. Eleven electron barriers with those metals, seven of them Cr's, were then 0.77 eV off, or 0.43 without Cr on BN, which was 2.2 eV too low. Three more were stopped unfinished.", "properties": {"electron barrier": {"bar": "missed, with an error in a change of substrate of 0.63 eV, against a bar of 0.40 and 1.31 for predicting no change", "least_change_taken_as_resolved": "0.65 eV"}, "hole barrier": {"bar": "missed, with an error in a change of substrate of 0.80 eV, against a bar of 0.40 and 1.71 for predicting no change", "least_change_taken_as_resolved": "0.8 eV"}}, "failed": {"a barrier's change between two metals on one substrate": "an error of 0.44 eV, against a bar of 0.40 and 0.38 for predicting no change", "work of separation": "an error in a change of 1.04 J/m², against a bar of 0.45 and 0.54 for predicting no change"}}, "known_limit": "Against measurements of liquid metals on crystals with a gap, this method's works of separation did worse than predicting no change. They are those of ideal, clean faces, and can be many times the measured ones, above all on diamond, SiC and nitrides.", "warnings": ["Nothing tests how far the two crystals would react in time, or whether this interface could be grown. Other faces, endings or oxygen contents can give very different values."], "caution": "Some of these results are doubtful; see the notes after them.", "substrate": {"formula": "BaTiO3", "space_group": "R3m", "lattice_lengths_A": [5.654, 5.654, 6.944], "face": "(11-20)", "cells_in_the_ending": 1, "outer_planes_before_relaxing": "O, BaTiO at 1.4 Å, O₂ at 2.8 Å (the cut goes through a plane of O₂, and leaves it partly filled, with O)", "on_the_relaxed_bare_face": "each element's outermost atom lies at a depth of 0.0 Å for O, 1.0 Å for Ba and 1.2 Å for Ti", "hse06_gap_eV": 3.67, "r2scan_rvv10_gap_without_spin_orbit_coupling_eV": 2.6, "spin_orbit_coupling_included": true, "bare_ionisation_energy_eV": 7.01, "bare_electron_affinity_eV": 3.35}, "film": {"formula": "LaMg", "space_group": "Pm-3m", "lattice_lengths_A": [3.963, 3.963, 3.963], "face": "(110)", "cells_in_the_ending": 1, "outer_planes_before_relaxing": "LaMg, LaMg at 2.8 Å", "on_the_relaxed_bare_face": "each element's outermost atom lies at a depth of 0.0 Å for Mg and 0.2 Å for La", "note": "The lattice lengths are the unstrained crystal's, and the bare levels the strained film's.", "bare_work_function_eV": 3.37}, "fit": "1 cell of LaMg(110) on 1 of BaTiO₃(11-20), with [001] along [1-10-1], in 22.7 Å² and 45 atoms; the film is strained by +1.1% and +0.9% in the plane and −0.5% along its normal", "values": {"electron_barrier_eV": 0.24, "hole_barrier_eV": 3.43, "work_of_separation_J_per_m2": 2.45, "shortest_distance_across_A": 2.12, "interface_dipole_eV": -0.21}, "standard_errors": {"electron_barrier_eV": 0.2, "hole_barrier_eV": 0.2, "interface_dipole_eV": 0.2}, "definitions": {"electron_barrier_eV": "The substrate's conduction edge less the Fermi level.", "hole_barrier_eV": "The Fermi level less the substrate's valence edge.", "work_of_separation_J_per_m2": "The energy to part the interface into two relaxed slabs, with the film still strained.", "shortest_distance_across_A": "The shortest distance between an atom of the substrate and one of the film.", "interface_dipole_eV": "How far joining raises the film's levels against the substrate's, from where a common vacuum level puts them.", "standard_errors": "Rough allowances for tied endings, a field in a slab, charge in r²SCAN's bands or a semimetal's gap on the k-mesh. They aren't statistical, and leave out the method's own error."}, "search": ["the learned potential PET-MAD, with D3's dispersion, relaxed 32 placings, and has a work of separation of 2.49 J/m² for this one", "BaTiO₃ ends, before relaxing and in one cell of its face, in O, BaTiO at 1.4 Å, O₂ at 2.8 Å (the cut goes through a plane of O₂, and leaves it partly filled, with O)", "LaMg ends, before relaxing and in one cell of its face, in LaMg, LaMg at 2.8 Å"], "other_endings": [], "bonding": "shortest distance across 2.12 Å (Mg–O, the film's atom first); contacts within 1.17 times their covalent radii and 0.7 Å of both atoms' shortest: Mg–O 4.4 per nm² at 2.12 Å, La–O 13.2 per nm² at 2.47 Å", "structure": {"cell_A": [[4.002, 0.0, 0.0], [0.015, 5.664, 0.0], [0.0, 0.0, 46.08]], "symbols": "O Ba Ti O O O Ba Ti O O O Ba Ti O O O Ba Ti O O O Ba Ti O O O Ba Ti O O O Ba Ti O O La Mg La Mg La Mg La Mg La Mg", "substrate_atoms": 35, "positions_from_the_learned_potential_A": [[1.98, 4.23, 7.09], [4.0, 5.64, 8.12], [2.0, 3.03, 8.34], [3.96, 2.67, 8.26], [1.97, 4.16, 9.75], [1.96, 1.24, 9.6], [4.01, 2.82, 11.12], [2.06, 0.08, 11.06], [3.94, 5.61, 11.06], [1.96, 1.34, 12.48], [1.97, 4.17, 12.52], [4.01, 5.66, 13.91], [2.05, 2.89, 13.91], [3.94, 2.77, 13.91], [1.97, 4.17, 15.31], [1.96, 1.34, 15.34], [4.01, 2.83, 16.74], [2.04, 0.05, 16.74], [3.95, 5.6, 16.74], [1.96, 1.34, 18.14], [1.97, 4.17, 18.17], [4.01, 5.66, 19.57], [2.05, 2.89, 19.57], [3.94, 2.77, 19.57], [1.99, 4.2, 21.01], [1.98, 1.37, 21.06], [3.99, 2.79, 22.36], [1.98, 5.66, 22.35], [4.0, 5.61, 22.44], [1.98, 1.33, 23.93], [1.99, 4.18, 23.88], [4.0, 5.58, 25.15], [1.99, 2.81, 25.14], [3.99, 2.7, 25.36], [1.99, 3.99, 26.8], [3.99, 2.54, 38.99], [2.0, 5.37, 38.99], [4.0, 5.39, 36.29], [1.99, 2.55, 36.32], [3.99, 2.55, 33.52], [2.0, 5.38, 33.52], [3.98, 0.27, 30.9], [1.99, 3.17, 30.76], [3.99, 2.96, 27.83], [1.98, 0.01, 28.17]], "relaxed_positions_A": [[1.98, 4.23, 7.09], [4.0, 5.64, 8.12], [2.0, 3.03, 8.34], [3.96, 2.67, 8.26], [1.97, 4.16, 9.75], [1.96, 1.24, 9.6], [4.01, 2.82, 11.12], [2.06, 0.08, 11.06], [3.94, 5.61, 11.06], [1.96, 1.34, 12.48], [1.97, 4.17, 12.52], [4.01, 5.66, 13.91], [2.05, 2.89, 13.91], [3.94, 2.77, 13.91], [1.97, 4.17, 15.31], [1.96, 1.34, 15.34], [4.01, 2.83, 16.74], [2.04, 0.05, 16.74], [3.95, 5.6, 16.74], [1.96, 1.34, 18.14], [1.97, 4.17, 18.17], [4.01, 5.66, 19.57], [2.05, 2.89, 19.57], [3.94, 2.77, 19.57], [1.99, 4.21, 21.01], [1.97, 1.38, 21.05], [3.99, 2.8, 22.35], [1.99, 5.66, 22.34], [3.99, 5.62, 22.44], [1.98, 1.34, 23.93], [1.99, 4.19, 23.89], [4.0, 5.6, 25.14], [1.99, 2.81, 25.14], [3.99, 2.73, 25.37], [1.99, 3.9, 26.84], [3.99, 2.83, 39.18], [1.99, 5.66, 39.19], [3.99, 5.67, 36.49], [1.99, 2.84, 36.52], [3.99, 2.84, 33.72], [1.99, 5.67, 33.72], [3.98, 0.3, 30.95], [1.99, 3.18, 30.85], [3.99, 2.85, 27.84], [1.98, -0.12, 28.18]], "largest_force_eV_per_A": 0.061}, "notes_on_the_results": {"warnings": ["BaTiO₃'s bare levels, and so the dipole, are those of its partly filled plane, and may be far from a real surface's. So may the line-up, where the crystals hardly bond.", "The Fermi level has reached r²SCAN's own conduction band, whose carriers hold it back, so the barriers are less sure. The edges are read just behind the relaxed atoms."]}, "run_times": ["structure search with the learned potential PET-MAD and D3 (45 atoms): 130 s on 16 vCPUs (AMD EPYC).", "r²SCAN+rVV10 potentials and edges of a bulk crystal in our DFT code (5 atoms): 8 s on 16 vCPUs (Intel Xeon).", "HSE06 band edges of a bulk crystal in our DFT code (5 atoms): 6 s on 16 vCPUs (AMD EPYC).", "r²SCAN+rVV10 relaxation of a slab in our DFT code, 2 runs (35 to 45 atoms): 37 to 101 s each on 16 vCPUs (Intel Xeon).", "r²SCAN+rVV10 single point of a slab in our DFT code, 2 runs (35 to 45 atoms): 27 to 135 s each on 16 vCPUs (AMD EPYC, Intel Xeon).", "r²SCAN+rVV10 relaxation of a slab in our DFT code (10 atoms): 42 s on 16 vCPUs (Intel Xeon).", "r²SCAN+rVV10 single point of a slab in our DFT code (10 atoms): 31 s on 16 vCPUs (Intel Xeon)."]}